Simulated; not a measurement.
{"formula": "Fr3WH7", "space_group": "Fmm2", "property": "effective masses", "method": {"name": "r²SCAN without spin–orbit coupling or phonons, as the bare bands' conductivity masses, averaged over each edge's carriers at 300 K", "program": "The DFT code and BoltzTraP2 26.3.1"}, "notes": ["A carrier's mass is the harmonic mean over directions.", "The distance to the next band is the least at one k-point, among the states within 0.1 eV of the edge.", "Spin–orbit coupling on its heavy atoms can change the masses markedly.", "The moments are held in their order, which a real crystal may have lost at 300 K. Another order, even of nearly the same energy, can halve or double a heavy mass.", "Values are capped at 50 mₑ. A heavier mass is only rough, and the interpolation's noise can make it far too light.", "The remaining notes are on the crystal's structure and ground state.", "Nearly all the compounds of Fr from which the hull is built are copies of like elements' compounds, so a missing competing phase is likelier than usual.", "The magnetic orders were compared without spin–orbit coupling, which is strong on W, and can change which is lowest.", "r²SCAN can choose the wrong magnetic order, or give one to a crystal that really has none."], "caution": "Some of these results are doubtful; see the notes after them.", "structure": {"cell": {"a": 9.502, "b": 10.028, "c": 9.269}, "sites": [["Fr", "4a", 0, 0, 0], ["Fr", "8b", 0.25, 0.25, 0.2373], ["W", "4a", 0, 0, 0.4812], ["H", "4a", 0, 0, 0.677], ["H", "8c", 0, 0.1859, 0.4812], ["H", "8d", 0.1074, 0, 0.3239], ["H", "8d", 0.182, 0, 0.5367]], "relaxed_in": "r²SCAN", "starting_structure": "a guess, made by putting other elements into another crystal's structure, with its cell estimated from like compounds, by learned potentials and a fit to DFT's volumes"}, "values": {"electron_mass_mₑ": 0.88, "electron_masses_by_direction_mₑ": {"along c": 0.76, "along b": 0.84, "along a": 1.1}, "electron_density_of_states_mass_mₑ": 0.85, "effective_density_of_conduction_states_at_300_K_per_cm3": 2e+19, "distance_to_the_next_conduction_band_of_its_spin_eV": 0.44, "hole_mass_mₑ": 12, "hole_masses_by_direction_mₑ": {"along b": 7.7, "along c": 8.1, "along a": "over 50"}, "hole_density_of_states_mass_mₑ": 9.1, "effective_density_of_valence_states_at_300_K_per_cm3": 6.9e+20, "distance_to_the_next_valence_band_of_its_spin_eV": 0.0}, "ground_state": {"method": "r²SCAN", "program": "dft", "energy_above_hull_meV_per_atom": 0, "magnetic_order": "antiferromagnetic"}, "notes_on_the_results": {"notes": ["Holes: 7.74 mₑ along b, 8.13 along c and 290 along a, with a harmonic mean of 11.7. Their density-of-states mass, with all bands and valleys, is 9.12 mₑ. At the edge's own wavevector, the next band of its spin lies 0.12 eV lower. Among the states within 0.1 eV of the edge, that vertical distance falls to zero.", "The magnetic cell is twice as large as the crystal's primitive cell. That folds the bands, so the next band can be the same one, brought from another wavevector.", "The remaining notes are on the crystal's structure and ground state.", "Without a U, the gap in r²SCAN of a compound with moments on an open d shell can be several times too narrow."], "on_the_method": {"known_error": "We have no test on magnets or on bands as narrow as its holes', whose masses depend strongly on the functional, and whose real carriers often hop as small polarons."}}, "run_times": {"this_property": ["r²SCAN single point with band energies, 5 runs (22 atoms, 96 k-points, spin-polarised): from 23 s (bands at 32 k-points) to 4.1 min (bands at 320 k-points) on 16 vCPUs, summing to 8.8 min.", "BoltzTraP2, band interpolation and Boltzmann transport (22 atoms, 8 bands, 249 irreducible k-points): 3 s on 4 vCPUs (Intel Xeon).", "Together these used 2.4 vCPU-hours."]}}